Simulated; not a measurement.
{"material": "amorphous Ge₄₀Si₁₄Se₂₄.₄Te₂₁.₆", "family": "chalcogenide glasses", "design": {"Ge": 40, "As": 0, "Sb": 0, "Si": 14, "Ga": 0, "chalcogens": {"Se": 53, "Te": 47}}, "nominal_atomic_percent": {"Ge": 40, "Si": 14, "Se": 24.38, "Te": 21.62}, "method": "One small cell of this glass, which a learned potential quenched from the melt. r²SCAN-D3 in the DFT code relaxed the atoms without spin, in a cell whose volume the potential had set, and HSE06 was run on the result. A gap lies between a cell's highest filled and lowest empty levels at Γ. The gap without tail states leaves about four orbitals per hundred atoms out of each band. The formation energy is from the elements' crystals, with no correction. The quench is many orders of magnitude faster than any real melt's, and the glass has no hydrogen or pores, so a deposited film may be denser or lighter. This composition may crystallise or unmix when it is really melted. In tests r²SCAN-D3 lowered the potential's resting cells by 20 to 75 meV/atom, so the potential's structures are approximate.", "check_against_measurements": "None of these values has been checked against measurements.", "atoms_in_the_cell": {"Ge": 31, "Se": 19, "Si": 11, "Te": 17}, "shows_crystalline_order": false, "formation_energy_ev_per_atom": -0.044, "r2scan_gap_ev": 0.524, "r2scan_gap_without_tail_states_ev": 1.317, "hse06_gap_ev": 0.695, "hse06_gap_without_tail_states_ev": 1.637, "relaxation": {"converged": true, "steps": 15, "energy_change_ev": -2.183, "largest_force_left_ev_per_angstrom": 0.029}, "structure_from_the_learned_potential": {"cubic_cell_side_angstrom": 13.152, "positions_angstrom": {"Ge": [[12.07, 9.509, 0.29], [11.893, 4.905, 8.558], [8.148, 1.056, 1.056], [3.577, 7.138, 11.257], [11.419, 7.79, 11.592], [3.978, 8.248, 7.36], [7.698, 6.764, 0.506], [11.241, 3.947, 10.955], [3.554, 9.732, 10.826], [0.854, 6.812, 6.0], [11.666, 11.048, 2.297], [8.19, 8.393, 6.719], [6.627, 2.903, 2.104], [11.585, 8.644, 9.182], [2.219, 2.483, 0.69], [4.283, 4.674, 6.187], [0.011, 4.63, 4.755], [7.341, 2.387, 4.574], [9.529, 10.188, 5.609], [9.491, 5.757, 4.655], [12.012, 0.298, 12.126], [7.385, 8.387, 9.321], [9.793, 2.726, 0.001], [2.438, 9.783, 8.581], [5.594, 3.916, 12.968], [11.508, 9.575, 4.265], [10.105, 11.627, 7.526], [0.613, 12.248, 2.255], [2.776, 11.496, 12.491], [9.406, 12.136, 1.932], [8.415, 8.636, 2.196]], "Se": [[9.736, 10.225, 9.464], [3.115, 11.829, 7.336], [10.677, 7.708, 2.922], [5.413, 1.487, 9.043], [3.607, 10.404, 3.441], [5.318, 6.36, 0.064], [12.002, 3.163, 6.76], [1.065, 12.813, 4.541], [7.451, 7.117, 4.782], [5.798, 10.556, 9.917], [5.701, 0.793, 5.396], [5.728, 9.663, 6.254], [9.08, 0.78, 10.14], [2.145, 3.349, 5.439], [3.286, 6.935, 5.409], [9.525, 1.263, 4.635], [7.3, 3.766, 11.208], [5.149, 4.715, 3.762], [1.883, 4.58, 1.891]], "Si": [[7.005, 1.575, 10.689], [0.324, 9.206, 5.661], [9.811, 2.32, 6.635], [3.217, 3.569, 3.422], [2.053, 10.821, 5.113], [8.888, 0.507, 7.85], [0.128, 9.852, 7.931], [6.542, 0.267, 7.453], [5.395, 11.358, 7.762], [0.291, 1.003, 0.83], [2.208, 10.56, 1.592]], "Te": [[1.089, 6.258, 8.594], [8.955, 6.813, 11.265], [8.785, 4.671, 1.771], [7.823, 11.064, 3.794], [3.427, 3.127, 11.655], [7.969, 4.04, 6.686], [6.274, 0.177, 12.626], [13.111, 2.081, 10.539], [11.696, 2.417, 1.922], [8.979, 10.316, 0.053], [3.948, 1.374, 2.396], [5.207, 6.587, 9.098], [10.666, 6.973, 7.251], [1.174, 8.302, 1.22], [12.778, 5.679, 12.255], [0.22, 11.102, 11.623], [12.618, 12.272, 7.777]]}}, "structure_relaxed_by_dft": {"cubic_cell_side_angstrom": 13.152, "positions_angstrom": {"Ge": [[12.117, 9.368, 0.35], [11.713, 4.845, 8.46], [8.252, 1.133, 1.29], [3.588, 7.133, 11.099], [11.567, 7.741, 11.499], [4.079, 8.318, 7.486], [7.824, 7.055, 0.046], [11.226, 3.804, 11.013], [3.54, 9.81, 10.886], [1.062, 6.777, 5.708], [11.556, 10.998, 2.209], [8.59, 8.076, 6.935], [6.468, 3.187, 1.856], [11.755, 8.266, 8.987], [2.05, 2.409, 0.828], [5.125, 5.304, 5.896], [0.43, 4.453, 4.537], [7.478, 2.6, 4.674], [9.614, 10.035, 5.674], [9.106, 5.16, 4.967], [11.899, 0.265, 12.129], [7.816, 8.647, 9.397], [9.837, 2.707, 0.115], [2.386, 9.821, 8.627], [5.387, 4.032, 12.761], [11.552, 9.552, 4.217], [10.087, 11.531, 7.576], [0.497, 12.266, 2.239], [2.709, 11.703, 12.482], [9.257, 11.891, 1.788], [8.255, 8.47, 2.418]], "Se": [[9.965, 10.128, 9.528], [3.0, 11.804, 7.187], [10.601, 7.66, 3.063], [5.334, 1.549, 9.008], [3.668, 10.656, 3.371], [5.327, 6.52, 12.899], [12.013, 2.792, 7.032], [0.794, 12.812, 4.555], [7.289, 6.925, 5.188], [5.518, 11.026, 9.989], [5.737, 0.958, 5.394], [5.832, 9.679, 6.456], [8.869, 0.593, 10.281], [2.552, 3.528, 5.562], [3.522, 7.238, 5.38], [9.495, 1.159, 4.786], [7.157, 3.801, 11.098], [5.178, 5.079, 3.261], [1.725, 4.557, 2.137]], "Si": [[6.853, 1.587, 10.723], [0.466, 9.196, 5.548], [9.854, 2.096, 6.823], [3.382, 3.68, 3.465], [2.047, 10.954, 4.976], [8.815, 0.37, 8.007], [0.103, 9.805, 7.816], [6.466, 0.303, 7.432], [5.316, 11.432, 7.778], [0.022, 1.041, 0.906], [2.189, 10.663, 1.531]], "Te": [[0.994, 6.101, 8.325], [9.149, 6.653, 10.809], [8.714, 4.823, 1.377], [7.897, 10.945, 3.919], [3.016, 3.22, 11.737], [8.136, 3.894, 7.281], [6.212, 0.393, 12.862], [0.078, 2.056, 10.675], [11.644, 2.595, 2.092], [8.364, 10.028, 0.148], [3.975, 1.485, 2.393], [5.229, 6.551, 8.984], [10.874, 6.648, 6.559], [1.139, 8.351, 1.484], [12.77, 5.56, 12.237], [0.173, 11.116, 11.72], [12.559, 12.263, 7.925]]}}, "run_times": ["a learned potential's quench at 0.5 K/ps in LAMMPS, 4 melts to a run, 4 runs (398 to 402 atoms): 4,725 to 7,957 s each on 4 vCPUs (AMD EPYC).", "a learned potential's quench of 6 small cells in LAMMPS (78 atoms): 178 s on 4 vCPUs (AMD EPYC).", "r²SCAN-D3 relaxation, 6 runs (78 to 80 atoms): 106 to 438 s each on 16 vCPUs (AMD EPYC, Intel Xeon).", "r²SCAN-D3 single point, 6 runs (78 to 80 atoms): 7 to 20 s each on 16 vCPUs (AMD EPYC, Intel Xeon).", "HSE06 single point, 6 runs (78 to 80 atoms): 25 to 78 s each on 16 vCPUs (AMD EPYC, Intel Xeon)."]}